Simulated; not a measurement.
{"material": "Fm-3m GeTe(100) on R-3m AgScO₂(01-12)", "family": "junctions of semiconductors and insulators", "design": {"substrate": "AgScO2", "film": "GeTe Fm-3m", "fit": 1}, "method": "One abrupt interface between two stoichiometric slabs in vacuum, at 0 K, with the film strained to the substrate. Indices are on the axes of each space group's standard setting. Each crystal was relaxed beforehand in r²SCAN+rVV10 in VASP. The learned potential PET-MAD ranked its faces and endings, and with D3 chose the arrangement, and but for magnetic metals and some other magnets set the film's thinning and inner displacements and each slab's far face, which DFT holds as they are. r²SCAN+rVV10 in our DFT code (PAW, 480 eV, dipole correction) relaxed up to 6 Å on each side of the interface, and the same atoms of each slab alone, for up to three pairs of endings. The values are those of the pair with the highest work of separation less the cost of its two cuts, which is the potential's less what the bare slabs gain in DFT. Band edges are those of the unstrained bulk crystals in HSE06, plus any spin–orbit shift from r²SCAN in VASP, lined up by the atoms' potentials in each slab's middle, and followed to the interface along any field there.", "check_against_measurements": {"summary": "The valence offsets were compared with published measurements on 103 pairs, whatever face was measured, and the conduction offsets on 40, many of them derived from measured gaps. They were 0.91 and 0.93 eV off (root mean square). Half of the valence offsets were within 0.38 eV, but 19 missed by over 1 eV, and the worst by 3.9 eV. Sorted afterwards, those with a face that is said to be made neutral by a partly filled plane, or with a warning of a field, did no better than predicting no change, and those with a gap of over 6 eV were about 1.2 eV off. The work and the dipole are unchecked. About a fifth of the library was added after this comparison: most of its magnets, ordered alloys and semimetals, every crystal of over 24 atoms, and those with Pr, Nd or a noble gas.", "properties": {"valence offset": {"bar": "missed, with a mean error in a change of 0.92 eV, against a bar of 0.35 and 1.76 for predicting no change", "least_change_taken_as_resolved": "0.95 eV"}, "conduction offset": {"bar": "missed, with a mean error in a change of 0.70 eV, against a bar of 0.35 and 1.42 for predicting no change", "least_change_taken_as_resolved": "0.95 eV"}}}, "known_limit": "Our DFT code often warns that a k-mesh, which is shifted off Γ, lacks the crystal's symmetry. For 107 bulk crystals with that warning, the HSE06 gaps were within 0.1 eV of VASP's. Its effect on the slabs is untested.", "warnings": ["Spin–orbit coupling may close or invert GeTe's gap, which these edges don't allow for, so they may be out by a few tenths of an eV.", "Nothing tests how far the two crystals would react in time, or whether this interface could be grown. Other faces, endings or oxygen contents can give very different values."], "caution": "Some of these results are doubtful; see the notes after them.", "substrate": {"formula": "AgScO2", "space_group": "R-3m", "lattice_lengths_A": [3.199, 3.199, 18.572], "face": "(01-12)", "cells_in_the_ending": 1, "outer_planes_before_relaxing": "O, AgSc at 0.6 Å, O at 1.2 Å, O at 2.7 Å", "on_the_relaxed_bare_face": "each element's outermost atom lies at a depth of 0.0 Å for O, 0.6 Å for Sc and 0.6 Å for Ag", "hse06_gap_eV": 3.52, "r2scan_rvv10_gap_without_spin_orbit_coupling_eV": 2.52, "spin_orbit_coupling_included": true, "bare_ionisation_energy_eV": 6.1, "bare_electron_affinity_eV": 2.58}, "film": {"formula": "GeTe", "space_group": "Fm-3m", "lattice_lengths_A": [5.945, 5.945, 5.945], "face": "(100)", "cells_in_the_ending": 1, "outer_planes_before_relaxing": "GeTe, GeTe at 3.0 Å", "on_the_relaxed_bare_face": "each element's outermost atom lies at a depth of 0.0 Å for Te and 0.3 Å for Ge", "note": "The lattice lengths are the unstrained crystal's, and the bare levels the strained film's.", "hse06_gap_eV": 0.28, "r2scan_rvv10_gap_without_spin_orbit_coupling_eV": 0.12, "spin_orbit_coupling_included": true, "bare_ionisation_energy_eV": 4.21, "bare_electron_affinity_eV": 3.93}, "fit": "5 cells of GeTe(100) on 4 of AgScO₂(01-12), with [031] along [4-1-3-1], in 82.7 Å² and 192 atoms; the film is strained by −2.8% and −3.7% in the plane and −0.1% along its normal", "values": {"valence_offset_eV": 2.62, "conduction_offset_eV": -0.62, "work_of_separation_J_per_m2": 0.6, "shortest_distance_across_A": 2.02, "interface_dipole_eV": 0.74, "alignment": "straddling (type I), with the lower conduction edge in GeTe and the higher valence edge in GeTe"}, "standard_errors": {}, "definitions": {"valence_offset_eV": "The film's valence edge less the substrate's.", "conduction_offset_eV": "The film's conduction edge less the substrate's.", "work_of_separation_J_per_m2": "The energy to part the interface into two relaxed slabs, with the film still strained.", "shortest_distance_across_A": "The shortest distance between an atom of the substrate and one of the film.", "interface_dipole_eV": "How far joining raises the film's levels against the substrate's, from where a common vacuum level puts them."}, "search": ["the learned potential PET-MAD, with D3's dispersion, relaxed 32 placings, and has a work of separation of 0.71 J/m² for this one", "AgScO₂ ends, before relaxing and in one cell of its face, in O, AgSc at 0.6 Å, O at 1.2 Å, O at 2.7 Å", "GeTe ends, before relaxing and in one cell of its face, in GeTe, GeTe at 3.0 Å"], "other_endings": [], "bonding": "shortest distance across 2.02 Å (Ge–O, the film's atom first); contacts within 1.17 times their covalent radii and 0.7 Å of both atoms' shortest: Ge–O 2.4 per nm² at 2.02–2.04 Å, Te–Ag 1.2 per nm² at 3.10 Å, Te–Sc 3.6 per nm² at 3.13–3.46 Å, Ge–Sc 1.2 per nm² at 3.39 Å", "structure": {"cell_A": [[6.399, 6.46, 0.0], [-6.399, 6.46, 0.0], [0.0, 0.0, 53.76]], "symbols": "O Ag Sc O O Ag Sc O O Ag Sc O O Ag Sc O O Ag Sc O O Ag Sc O O Ag Sc O O Ag Sc O O Ag Sc O O Ag Sc O O Ag Sc O O Ag Sc O O Ag Sc O O Ag Sc O O Ag Sc O O Ag Sc O O Ag Sc O O Ag Sc O O Ag Sc O O Ag Sc O O Ag Sc O O Ag Sc O O Ag Sc O O Ag Sc O O Ag Sc O O Ag Sc O O Ag Sc O O Ag Sc O Ge Te Ge Te Ge Te Ge Te Ge Te Ge Te Ge Te Ge Te Ge Te Ge Te Ge Te Ge Te Ge Te Ge Te Ge Te Ge Te Ge Te Ge Te Ge Te Ge Te Ge Te Ge Te Ge Te Ge Te Ge Te Ge Te Ge Te Ge Te Ge Te Ge Te Ge Te Ge Te Ge Te Ge Te Ge Te Ge Te Ge Te Ge Te Ge Te Ge Te", "substrate_atoms": 112, "positions_from_the_learned_potential_A": [[-0.0, 10.08, 6.75], [-0.0, 8.11, 7.33], [-1.6, 11.14, 7.34], [0.0, 12.54, 7.77], [-1.6, 10.93, 9.35], [-1.6, 8.95, 9.93], [-0.0, 12.22, 9.86], [-1.6, 6.96, 10.47], [-0.0, 11.73, 11.93], [-0.0, 9.75, 12.52], [-1.6, 6.52, 12.52], [-0.0, 7.77, 13.11], [4.8, 6.06, 14.58], [-1.6, 10.54, 15.17], [-0.0, 7.31, 15.17], [-1.6, 8.56, 15.76], [-3.2, 6.86, 17.24], [-0.0, 11.34, 17.83], [-1.6, 8.11, 17.83], [-0.0, 9.36, 18.42], [-1.58, 7.68, 19.91], [4.77, 5.69, 20.42], [0.0, 8.92, 20.47], [-1.59, 10.17, 21.04], [-3.19, 8.53, 22.58], [-3.15, 6.48, 23.2], [-1.67, 9.86, 23.02], [-0.04, 11.06, 23.81], [3.2, 3.62, 6.75], [-3.2, 8.11, 7.33], [1.6, 4.68, 7.34], [3.2, 6.08, 7.77], [1.6, 4.47, 9.35], [1.6, 2.49, 9.93], [3.2, 5.76, 9.86], [-4.8, 6.96, 10.47], [3.2, 5.27, 11.93], [3.2, 3.29, 12.52], [-4.8, 6.52, 12.52], [-3.2, 7.77, 13.11], [1.6, 6.06, 14.58], [1.6, 4.08, 15.17], [-3.2, 7.31, 15.17], [1.6, 2.1, 15.76], [0.0, 0.4, 17.24], [3.2, 4.88, 17.83], [1.6, 1.65, 17.83], [-3.2, 9.36, 18.42], [-4.8, 7.67, 19.9], [1.6, 5.7, 20.4], [-3.2, 8.88, 20.46], [1.61, 3.71, 20.97], [0.04, 2.07, 22.51], [-0.0, 0.04, 22.89], [1.6, 3.47, 22.97], [3.19, 4.59, 23.44], [-3.2, 3.62, 6.75], [3.2, 8.11, 7.33], [1.6, 11.14, 7.34], [-3.2, 6.08, 7.77], [1.6, 10.93, 9.35], [1.6, 8.95, 9.93], [-3.2, 5.76, 9.86], [1.6, 6.96, 10.47], [-3.2, 5.27, 11.93], [-3.2, 3.29, 12.52], [1.6, 6.52, 12.52], [3.2, 7.77, 13.11], [-4.8, 6.06, 14.58], [1.6, 10.54, 15.17], [3.2, 7.31, 15.17], [1.6, 8.56, 15.76], [0.0, 6.86, 17.24], [-3.2, 4.88, 17.83], [1.6, 8.11, 17.83], [3.2, 9.36, 18.42], [1.6, 7.72, 19.92], [-4.78, 5.7, 20.47], [3.19, 8.93, 20.46], [1.6, 10.21, 21.13], [0.0, 8.59, 22.62], [-0.01, 6.56, 23.06], [1.6, 9.79, 23.11], [-3.12, 4.41, 23.98], [-0.0, 3.62, 6.75], [-0.0, 1.65, 7.33], [-1.6, 4.68, 7.34], [0.0, 6.08, 7.77], [-1.6, 4.47, 9.35], [-1.6, 2.49, 9.93], [-0.0, 5.76, 9.86], [4.8, 6.96, 10.47], [-0.0, 5.27, 11.93], [-0.0, 3.29, 12.52], [4.8, 6.52, 12.52], [-0.0, 1.31, 13.11], [-1.6, 6.06, 14.58], [-1.6, 4.08, 15.17], [-0.0, 0.85, 15.17], [-1.6, 2.1, 15.76], [3.2, 6.86, 17.24], [-0.0, 4.88, 17.83], [-1.6, 1.65, 17.83], [-0.0, 2.9, 18.42], [4.78, 7.7, 19.91], [-1.59, 5.69, 20.47], [-0.0, 2.46, 20.44], [-1.62, 3.71, 21.06], [3.16, 8.57, 22.57], [3.15, 6.58, 23.07], [-1.52, 3.3, 23.05], [-0.02, 4.53, 23.48], [1.18, 9.55, 46.78], [-0.1, 11.96, 47.01], [-0.11, 12.07, 44.15], [1.18, 9.4, 44.0], [1.18, 9.45, 41.02], [-0.1, 12.03, 41.02], [-0.1, 12.03, 38.05], [1.18, 9.45, 38.05], [1.18, 9.45, 35.08], [-0.1, 12.03, 35.08], [-0.1, 12.03, 32.11], [1.18, 9.45, 32.11], [1.17, 9.43, 29.13], [-0.1, 12.05, 29.2], [-0.13, 11.72, 25.64], [1.19, 9.37, 26.25], [-1.38, 1.8, 46.78], [-2.66, 4.21, 47.01], [-2.67, 4.31, 44.15], [-1.38, 1.65, 44.0], [-1.38, 1.7, 41.02], [-2.66, 4.28, 41.02], [-2.66, 4.28, 38.05], [-1.38, 1.7, 38.05], [-1.38, 1.7, 35.08], [-2.66, 4.28, 35.08], [-2.66, 4.28, 32.11], [-1.38, 1.7, 32.11], [-1.41, 1.65, 29.03], [-2.65, 4.3, 29.22], [-2.81, 4.26, 25.9], [-1.4, 1.74, 25.94], [-0.1, 5.68, 46.78], [-1.38, 8.08, 47.01], [-1.39, 8.19, 44.15], [-0.1, 5.53, 44.0], [-0.1, 5.57, 41.02], [-1.38, 8.16, 41.02], [-1.38, 8.16, 38.05], [-0.1, 5.57, 38.05], [-0.1, 5.57, 35.08], [-1.38, 8.16, 35.08], [-1.38, 8.16, 32.11], [-0.1, 5.57, 32.11], [-0.15, 5.51, 29.06], [-1.38, 8.17, 29.11], [-1.46, 7.99, 26.3], [-0.13, 5.58, 26.3], [3.74, 4.39, 46.78], [2.45, 6.79, 47.01], [2.45, 6.9, 44.15], [3.74, 4.24, 44.0], [3.74, 4.28, 41.02], [2.46, 6.86, 41.02], [2.46, 6.86, 38.05], [3.74, 4.28, 38.05], [3.74, 4.28, 35.08], [2.46, 6.86, 35.08], [2.46, 6.86, 32.11], [3.74, 4.28, 32.11], [3.77, 4.24, 29.06], [2.46, 6.87, 29.06], [2.42, 6.69, 26.2], [3.76, 4.25, 26.33], [-3.94, 6.97, 46.78], [1.17, 2.92, 47.01], [1.17, 3.02, 44.15], [-3.94, 6.82, 44.0], [-3.94, 6.86, 41.02], [1.18, 2.99, 41.02], [1.18, 2.99, 38.05], [-3.94, 6.86, 38.05], [-3.94, 6.86, 35.08], [1.18, 2.99, 35.08], [1.18, 2.99, 32.11], [-3.94, 6.86, 32.11], [-3.99, 6.76, 29.07], [1.19, 3.01, 29.05], [1.09, 2.9, 26.25], [-4.0, 6.89, 26.19]], "relaxed_positions_A": [[-0.0, 10.08, 6.75], [-0.0, 8.11, 7.33], [-1.6, 11.14, 7.34], [0.0, 12.54, 7.77], [-1.6, 10.93, 9.35], [-1.6, 8.95, 9.93], [-0.0, 12.22, 9.86], [-1.6, 6.96, 10.47], [0.0, 11.73, 11.93], [0.0, 9.75, 12.52], [-1.6, 6.52, 12.52], [0.0, 7.77, 13.11], [4.8, 6.06, 14.58], [-1.6, 10.54, 15.17], [0.0, 7.31, 15.17], [-1.6, 8.56, 15.76], [-3.2, 6.86, 17.24], [0.0, 11.34, 17.83], [-1.6, 8.11, 17.83], [0.0, 9.36, 18.42], [-1.58, 7.65, 19.89], [4.78, 5.68, 20.46], [0.01, 8.89, 20.5], [-1.59, 10.14, 21.04], [-3.18, 8.49, 22.56], [-3.16, 6.45, 23.2], [-1.66, 9.83, 23.05], [-0.04, 11.02, 23.79], [3.2, 3.62, 6.75], [-3.2, 8.11, 7.33], [1.6, 4.68, 7.34], [3.2, 6.08, 7.77], [1.6, 4.47, 9.35], [1.6, 2.49, 9.93], [3.2, 5.76, 9.86], [-4.8, 6.96, 10.47], [3.2, 5.27, 11.93], [3.2, 3.29, 12.52], [-4.8, 6.52, 12.52], [-3.2, 7.77, 13.11], [1.6, 6.06, 14.58], [1.6, 4.08, 15.17], [-3.2, 7.31, 15.17], [1.6, 2.1, 15.76], [0.0, 0.4, 17.24], [3.2, 4.88, 17.83], [1.6, 1.65, 17.83], [-3.2, 9.36, 18.42], [-4.79, 7.65, 19.87], [1.61, 5.68, 20.44], [-3.19, 8.85, 20.48], [1.62, 3.68, 20.96], [0.05, 2.02, 22.49], [0.01, 0.03, 22.99], [1.6, 3.42, 22.98], [3.19, 4.57, 23.36], [-3.2, 3.62, 6.75], [3.2, 8.11, 7.33], [1.6, 11.14, 7.34], [-3.2, 6.08, 7.77], [1.6, 10.93, 9.35], [1.6, 8.95, 9.93], [-3.2, 5.76, 9.86], [1.6, 6.96, 10.47], [-3.2, 5.27, 11.93], [-3.2, 3.29, 12.52], [1.6, 6.52, 12.52], [3.2, 7.77, 13.11], [-4.8, 6.06, 14.58], [1.6, 10.54, 15.17], [3.2, 7.31, 15.17], [1.6, 8.56, 15.76], [0.0, 6.86, 17.24], [-3.2, 4.88, 17.83], [1.6, 8.11, 17.83], [3.2, 9.36, 18.42], [1.6, 7.68, 19.89], [-4.79, 5.69, 20.49], [3.19, 8.91, 20.48], [1.59, 10.18, 21.11], [0.0, 8.56, 22.59], [-0.02, 6.53, 23.05], [1.6, 9.79, 23.13], [-3.12, 4.38, 23.91], [-0.0, 3.62, 6.75], [-0.0, 1.65, 7.33], [-1.6, 4.68, 7.34], [0.0, 6.08, 7.77], [-1.6, 4.47, 9.35], [-1.6, 2.49, 9.93], [-0.0, 5.76, 9.86], [4.8, 6.96, 10.47], [0.0, 5.27, 11.93], [0.0, 3.29, 12.52], [4.8, 6.52, 12.52], [0.0, 1.31, 13.11], [-1.6, 6.06, 14.58], [-1.6, 4.08, 15.17], [0.0, 0.85, 15.17], [-1.6, 2.1, 15.76], [3.2, 6.86, 17.24], [0.0, 4.88, 17.83], [-1.6, 1.65, 17.83], [0.0, 2.9, 18.42], [4.78, 7.66, 19.88], [-1.6, 5.67, 20.5], [-0.0, 2.43, 20.45], [-1.62, 3.68, 21.05], [3.15, 8.55, 22.54], [3.15, 6.56, 23.05], [-1.53, 3.26, 23.08], [-0.02, 4.5, 23.4], [1.18, 9.5, 46.79], [-0.1, 11.9, 47.02], [-0.11, 12.01, 44.16], [1.18, 9.35, 44.01], [1.18, 9.39, 41.03], [-0.1, 11.97, 41.03], [-0.1, 11.97, 38.06], [1.18, 9.39, 38.06], [1.18, 9.39, 35.09], [-0.1, 11.97, 35.09], [-0.1, 11.97, 32.12], [1.18, 9.39, 32.12], [1.18, 9.4, 29.16], [-0.11, 11.97, 29.16], [-0.14, 11.64, 25.73], [1.19, 9.24, 26.19], [-1.38, 1.74, 46.79], [-2.66, 4.15, 47.02], [-2.67, 4.26, 44.16], [-1.38, 1.59, 44.01], [-1.38, 1.64, 41.03], [-2.66, 4.22, 41.03], [-2.66, 4.22, 38.06], [-1.38, 1.64, 38.06], [-1.38, 1.64, 35.09], [-2.66, 4.22, 35.09], [-2.66, 4.22, 32.12], [-1.38, 1.64, 32.12], [-1.41, 1.61, 29.18], [-2.67, 4.2, 29.2], [-2.83, 4.2, 25.9], [-1.42, 1.62, 25.81], [-0.1, 5.62, 46.79], [-1.38, 8.03, 47.02], [-1.39, 8.13, 44.16], [-0.1, 5.47, 44.01], [-0.1, 5.51, 41.03], [-1.38, 8.1, 41.03], [-1.38, 8.1, 38.06], [-0.1, 5.51, 38.06], [-0.1, 5.51, 35.09], [-1.38, 8.1, 35.09], [-1.38, 8.1, 32.12], [-0.1, 5.51, 32.12], [-0.15, 5.46, 29.06], [-1.39, 8.08, 29.14], [-1.49, 7.93, 26.33], [-0.14, 5.48, 26.27], [3.74, 4.33, 46.79], [2.46, 6.74, 47.02], [2.45, 6.84, 44.16], [3.74, 4.18, 44.01], [3.74, 4.22, 41.03], [2.46, 6.81, 41.03], [2.46, 6.81, 38.06], [3.74, 4.22, 38.06], [3.74, 4.22, 35.09], [2.46, 6.81, 35.09], [2.46, 6.81, 32.12], [3.74, 4.22, 32.12], [3.77, 4.19, 29.08], [2.46, 6.8, 29.09], [2.43, 6.62, 26.25], [3.75, 4.12, 26.28], [-3.94, 6.91, 46.79], [1.18, 2.86, 47.02], [1.17, 2.96, 44.16], [-3.94, 6.76, 44.01], [-3.94, 6.81, 41.03], [1.18, 2.93, 41.03], [1.18, 2.93, 38.06], [-3.94, 6.81, 38.06], [-3.94, 6.81, 35.09], [1.18, 2.93, 35.09], [1.18, 2.93, 32.12], [-3.94, 6.81, 32.12], [-3.98, 6.72, 29.09], [1.17, 2.91, 29.06], [1.02, 2.82, 26.27], [-4.02, 6.79, 26.16]], "largest_force_eV_per_A": 0.041}, "notes_on_the_results": {"warnings": ["The joined cell has next to no gap in r²SCAN, so the offsets depend on how the states there are filled."]}, "run_times": ["structure search with the learned potential PET-MAD and D3 (192 atoms): 246 s on 16 vCPUs (AMD EPYC).", "r²SCAN+rVV10 potentials and edges of a bulk crystal in our DFT code, 2 runs (2 to 4 atoms): 3 to 5 s each on 16 vCPUs (AMD EPYC).", "HSE06 band edges of a bulk crystal in our DFT code, 2 runs (2 to 4 atoms): 5 to 9 s each on 16 vCPUs (AMD EPYC).", "r²SCAN+rVV10 relaxation of a slab in our DFT code, 3 runs (80 to 192 atoms): 101 to 948 s each on 16 vCPUs (Intel Xeon).", "r²SCAN+rVV10 single point of a slab in our DFT code (192 atoms): 703 s on 60 vCPUs (Intel Xeon).", "r²SCAN+rVV10 single point of a slab in our DFT code, 2 runs (80 to 112 atoms): 99 to 108 s each on 16 vCPUs (Intel Xeon)."]}